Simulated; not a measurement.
{"formula": "RaSrTe2", "space_group": "R-3m", "property": "Bader charges", "method": {"name": "r²SCAN+rVV10, with Bader's analysis of the density", "program": "our DFT code", "known_error": "In our tests on over 100 crystals, our DFT code's and VASP's mean charges of an element differed by 0.01 e in the median, and by about 0.3 e at most, in perchlorates, where our DFT code's match a calculation with all the electrons."}, "notes": ["A Bader charge is not an oxidation state: in a salt it's usually smaller, and in an alloy it also counts how the atoms share the space.", "Our own script averages the atoms' charges, and gives any maximum of the density on a bond between two like atoms of a non-metal or metalloid to those atoms.", "The values leave out spin–orbit coupling.", "The remaining notes are on the crystal's structure and ground state.", "Nearly all the compounds of Ra from which the hull is built are copies of like elements' compounds, so a missing competing phase is likelier than usual.", "The gap in r²SCAN+rVV10 is typically 20 to 30% too narrow, by our tests.", "With spin–orbit coupling a gap in r²SCAN+rVV10 is usually too narrow, so it needn't be nearer the real one than the gap without."], "structure": {"cell": {"a": 4.9, "c": 24.118}, "sites": [["Ra", "3a", 0, 0, 0], ["Sr", "3b", 0, 0, 0.5], ["Te", "6c", 0, 0, 0.2432]], "relaxed_in": "r²SCAN+rVV10", "starting_structure": "a guess, made by putting other elements into another crystal's structure, with its cell estimated from like compounds, by learned potentials and a fit to DFT's volumes"}, "values": {"mean_charges_e": {"Ra": 1.43, "Sr": 1.5, "Te": -1.46}, "mean_basin_volumes_Å3": {"Ra": 33.9, "Sr": 21.3, "Te": 56.0}}, "ground_state": {"method": "r²SCAN+rVV10", "program": "our DFT code", "energy_above_hull_meV_per_atom": 16, "magnetic_order": "none"}, "run_times": {"this_property": ["Our DFT code, r²SCAN+rVV10 single point with Bader charges (4 atoms, 256 k-points): 22 s on 4 vCPUs (Intel Xeon)."]}}